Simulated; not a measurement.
{"formula": "FrCuS", "space_group": "Cmcm", "property": "effective masses", "method": {"name": "r²SCAN+rVV10 without spin–orbit coupling or phonons, as the bare bands' conductivity masses, averaged over each edge's carriers at 300 K", "program": "The DFT code and BoltzTraP2 26.3.1", "known_error": "In our tests against HSE06 with spin–orbit coupling, r²SCAN's mean masses were 8% off for the electrons of 12 semiconductors and 13% off for the holes of nine, which were mostly too light."}, "notes": ["A carrier's mass is the harmonic mean over directions.", "The distance to the next band is the least at one k-point, among the states within 0.1 eV of the edge.", "Spin–orbit coupling on its heavy atoms can change the masses markedly.", "The remaining notes are on the crystal's structure and ground state.", "Nearly all the compounds of Fr from which the hull is built are copies of like elements' compounds, so a missing competing phase is likelier than usual.", "r²SCAN+rVV10 puts Cu's and Ag's filled d levels too high, so such a compound's gap is typically 0.6 to 1.1 eV too narrow, and can close."], "structure": {"cell": {"a": 5.359, "b": 14.984, "c": 5.078}, "sites": [["Fr", "4c", 0, 0.3522, 0.25], ["Cu", "4a", 0, 0, 0], ["S", "4c", 0, 0.1152, 0.25]], "relaxed_in": "r²SCAN+rVV10", "starting_structure": "a guess, made by putting other elements into another crystal's structure, with its cell estimated from like compounds, by learned potentials and a fit to DFT's volumes"}, "values": {"electron_mass_mₑ": 0.39, "electron_masses_by_direction_mₑ": {"along c": 0.18, "along a": 0.76, "along b": 1.2}, "electron_density_of_states_mass_mₑ": 0.59, "effective_density_of_conduction_states_at_300_K_per_cm3": 1.1e+19, "conduction_bottom_at": "Γ", "distance_to_the_next_conduction_band_eV": 0.06, "hole_mass_mₑ": 0.7, "hole_masses_by_direction_mₑ": {"along c": 0.25, "along a": 4.8, "along b": 18}, "hole_density_of_states_mass_mₑ": 2.0, "effective_density_of_valence_states_at_300_K_per_cm3": 7e+19, "valence_top_at": "Γ", "distance_to_the_next_valence_band_eV": 0.23}, "ground_state": {"method": "r²SCAN+rVV10", "program": "dft", "energy_above_hull_meV_per_atom": 0, "magnetic_order": "none"}, "run_times": {"this_property": ["r²SCAN+rVV10 single point with band energies (6 atoms, 75 k-points, bands at 51 k-points): 25 s on 4 vCPUs (Intel Xeon).", "r²SCAN+rVV10 single point with band energies, 5 runs (6 atoms, 75 k-points): from 20 s (bands at 250 k-points) to 29 s (bands at 320 k-points) on 16 vCPUs (Intel Xeon), summing to 2.0 min.", "BoltzTraP2, band interpolation and Boltzmann transport (6 atoms, 4 bands, 652 irreducible k-points): 18 s on 4 vCPUs (AMD EPYC).", "Together these used 34 vCPU-minutes."]}}